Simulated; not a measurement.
{"film": "amorphous InGaZnO₄ (cooled at 270 K/ps)", "defect": "one added F", "method": "Plane-wave PAW DFT in our DFT code, at the one k-point (¼, ¼, ¼) and at the film's own fixed lattice. r²SCAN found the structures, with the middle of a smooth cutoff at 330 eV in the searches and then at 540 eV. HSE06, DD-PBE0 and HISS are single points at those structures, at 510 eV. DD-PBE0 has 1/ε∞ = 0.279 of exact exchange, by the film's calculated ε∞, and HISS is a double range-separated hybrid. An even number of electrons was relaxed without spin, and then tested for a lower magnetic state in r²SCAN, but not in the hybrids. \"HSE06, relaxed\" is no single point, but has each structure converged again in HSE06. At each charge DFT relaxed starting structures about the site. Where a first round of those gave a form of the wanted sort, with an even number of electrons, a learned potential proposed more. The lowest form of that sort was taken, which needn't be the lowest in the cell. Where hops were searched, it then settled, step by step, into any lower minimum that it reaches with its charge kept, either over less than 0.2 eV or, if that minimum is no hop away, by a way no higher than its lowest hop. The film wasn't annealed about it. Only the ion F⁻ was searched, between the film's atoms or in the place of an O that it pushes out. The first starts lay within about 3.5 Å of the chosen O, and were followed wherever they relaxed to. A hop moves the defect by over 1.5 Å, or changes which anions are bonded to each other. It keeps its charge all the way, and in r²SCAN has a barrier back of at least 0.15 eV. Ways on which the charge leaves for a band weren't aimed at, and don't count. A move of under 2.5 Å counts only if the ion both loses a metal and gains one. Changing places with an O was hardly searched. A hop may only cross the void that it's in, and leaving that can take several times as much, so the lowest doesn't show how mobile it is. A hop's barrier is r²SCAN's highest saddle over the start, with no zero-point energy or correction for images. Where it has several, those within 0.1 eV of that one were tested too, and some lower ones, as where its prefactor is large. Its rate adds the waiting time over any of them that lengthens the wait by a quarter or more in some method. An untested one may still be the slowest. A rate is along that one way, and counts no time in any minimum but the start. A hop's end may fall further. A single hop may be undone, so these aren't the activation energies of diffusion. Rates are from harmonic transition-state theory with quantum modes and no thermal expansion, times Skodje and Truhlar's tunnelling factor for a parabolic barrier. A prefactor is one saddle's rate divided by exp(−barrier/kT), so it includes the zero-point energy, which the barrier leaves out. Every method's rate has r²SCAN's prefactor, in which any other mode within 15 cm⁻¹ of zero counts as 15. A hop is a site's lowest of its sort in r²SCAN, even where the defect would sooner ionise. A site has no value where none of that sort was converged, and may have none where its search suggests a lower one, so those that have one needn't be typical. Nor has it one in a method in which the hop is shallow, with a filled level at its start or a counted saddle over the conduction edge or within 0.3 eV of it. Of a site's hops that end with the same sort of bonds among anions, only the lowest counts, and none does where a lower way was left unjoined. Two sites that lead to one form and hop count once. Each quantity is over the sites that have it in all the methods shown, if there are at least four, and a method that lacks over a fifth of its sites isn't shown. Any groups are by the metals about the defect's anion at the start.", "film's_making": "The film is modelled by 8 cubic, periodic and stoichiometric cells of 168 atoms, with no surface and no hydrogen of their own. A learned potential cooled each from a melt, at 270 K/ps from 1,900 to 700 K, at no pressure. r²SCAN relaxed the cells to zero pressure, though a cube keeps a shear stress of about 1 GPa, and aged them: it put a vacancy (neutral, and +2) or a proton at each O, or a hydride beside each metal atom, relaxed, undid that and relaxed again, and kept any form that was over 0.04 eV lower with no O–O or metal–metal bond. A wider search can still find lower ones. A sputtered or ALD film isn't made so, and its structure may differ.", "known_errors": {"hops": "At 14 sites of seven such defects in two compositions, r²SCAN's search was repeated with about twice the starts and paths. Two, of F and Cl in an O's place, found lower starts and hadn't ended. Of the others' 14 lowest barriers, eight stayed within 0.05 eV, and six fell, by 3 to 23%, so a lower hop is often missed. Converged again in cells four times as large, in r²SCAN at the lower cutoff, 13 barriers moved by 0.06 eV (root mean square; 4% of their mean), and one of them by about 20%. Another, which moves 26 atoms, didn't converge there. At the same structures, 94 r²SCAN barriers, none of them O₂'s, differed in VASP by 0.05 eV (root mean square; 4% of their mean), and the oxide ion's by 9%. Against the RPA at the same structures, 131 barriers of F, Cl, N₂ and the oxide ion differed by 8% in r²SCAN, 4% in HSE06, 5% in DD-PBE0 and 14% in HISS (root mean squares, over their mean of 1.3 eV). These defects' prefactors weren't tested, and nor was the harmonic approximation."}, "lab_check": {"hops": "We know of no measured barrier or rate that is surely this defect's, so these values are unchecked."}, "density_g/cm³": 5.75, "sites": "16 in 8 cells, each an O that was chosen at random, apart from its cell's others", "of_which_are_in_a_lower_form_of_their_cell,_to_which_the_defect_led,_and_needn't_be_typical": 3, "sites_at_which_a_hop_was_found,_by_charge": {"−1": 16}, "the barrier of the lowest hop found at charge −1 (F moves to another place), in eV": {"sites": 15, "mean": {"r²SCAN": 0.94, "HSE06": 0.94, "DD-PBE0": 0.95, "HISS": 0.98, "HSE06, relaxed": 0.94}, "standard_deviation": {"r²SCAN": 0.53, "HSE06": 0.55, "DD-PBE0": 0.56, "HISS": 0.6, "HSE06, relaxed": 0.55}, "least": {"r²SCAN": 0.27, "HSE06": 0.25, "DD-PBE0": 0.27, "HISS": 0.22, "HSE06, relaxed": 0.23}, "most": {"r²SCAN": 1.86, "HSE06": 1.86, "DD-PBE0": 1.89, "HISS": 2.03, "HSE06, relaxed": 1.85}}, "log10 of the rate per second of the lowest hop found at charge −1 (F moves to another place), at 100 °C": {"sites": 15, "mean": {"r²SCAN": 0.2, "HSE06": 0.2, "DD-PBE0": 0.1, "HISS": -0.3, "HSE06, relaxed": 0.2}, "standard_deviation": {"r²SCAN": 7.0, "HSE06": 7.3, "DD-PBE0": 7.3, "HISS": 7.9, "HSE06, relaxed": 7.3}}, "log10 of the rate per second of the lowest hop found at charge −1 (F moves to another place), at 250 °C": {"sites": 15, "mean": {"r²SCAN": 3.9, "HSE06": 3.9, "DD-PBE0": 3.8, "HISS": 3.5, "HSE06, relaxed": 3.9}, "standard_deviation": {"r²SCAN": 4.9, "HSE06": 5.1, "DD-PBE0": 5.2, "HISS": 5.6, "HSE06, relaxed": 5.1}}, "log10 of the rate per second of the lowest hop found at charge −1 (F moves to another place), at 400 °C": {"sites": 15, "mean": {"r²SCAN": 5.9, "HSE06": 5.9, "DD-PBE0": 5.8, "HISS": 5.6, "HSE06, relaxed": 5.9}, "standard_deviation": {"r²SCAN": 3.8, "HSE06": 3.9, "DD-PBE0": 4.0, "HISS": 4.3, "HSE06, relaxed": 4.0}}}